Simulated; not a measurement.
{"property": "segregation of a dopant, solute or vacancy to a planar fault", "host": "ZnTe", "host_structure": "zinc-blende", "fault": "coherent twin boundary on (1 1 1)", "guest": "Ga on a site of Zn, at a charge of +1", "series": ["Guests on sites of Zn at the coherent twin boundary on (1 1 1) in zinc-blende ZnTe"], "definition": "A segregation energy is that of the cell with the guest at a site, less that with it at the reference, 8.4 Å from the fault's middle. A negative one means that the fault binds the guest. The twin is a rotated one, which keeps the crystal's polarity. The cell has a uniform background of opposite charge, and no free carriers. The record is for this charge alone, which needn't be the stable one. The fault is polar: in r²SCAN an electron's potential energy steps by −0.009 eV across it, as the height rises towards the cation face. So a positive guest lies 0.009 eV higher anywhere above the fault, until free carriers screen the step. Its energies are shifted to count from the crystal on the other side, with the repeated cell's own field taken out. Every method takes r²SCAN's step, so they agree more than they otherwise would.", "method": "r²SCAN, with plane waves and PAW, in a fixed periodic cell of 240 sites, in which the faults lie 18 Å apart and the guest 15.0 Å from its images. The learned potential PET-MAD, which knows no charge, relaxed 20 starts, with the guest or its neighbours pushed off each site. r²SCAN relaxed every atom, from each ideal site, shaken and without symmetry. The plane waves faded out smoothly about a cutoff of 360 eV, with Gaussian smearing of 0.01 eV, and energies are taken to zero width. The k-mesh was 2×2×1, shifted off Γ. The DFT code's search for lower electronic states ran on each final structure, and included magnetic ones. HSE06 and PBEsol repeated the main sites as single points on r²SCAN's structures, at 300 and 300 eV. The structures were scaled by 0.992 for PBEsol, which brings the pure host to that functional's own volume. There is no spin–orbit coupling, and no vibration or temperature. Neighbours are listed out to 3.23 Å, or to 1.22 times the nearest one's distance if that is more.", "known_errors": "No segregation energy has been checked against a measurement. Wider or longer cells moved ten guests' energies by 0.003 eV (3%) on average, and at most by 0.019. A search with about three times the starts, and harder shakes, changed one of 32 cases drawn at random by over 0.01 eV: an interstitial H, by 0.08. None of those guests had a lone pair.", "segregation_energy_on_the_site_nearest_the_fault's_middle_eV": {"r2SCAN": -0.001, "HSE06": 0.002, "PBEsol": -0.003}, "agreement": "Every method is within 0.01 of zero.", "sites": [{"height_ang": -1.33, "segregation_energy_eV": {"r2SCAN": -0.001, "HSE06": 0.002, "PBEsol": -0.003}, "r2SCAN": {"without_the_guest": {"stacking": "hexagonal", "neighbours_ang": "3 Te at 2.649, 1 Te at 2.657", "bader_charge_e": 0.61}, "neighbours_ang": "4 Te at 2.655", "move_off_the_site_ang": 0.0, "bader_charge_e": 0.73, "gap_on_a_mesh_that_misses_the_band_edges_eV": 1.67}}, {"height_ang": 2.22, "segregation_energy_eV": {"r2SCAN": 0.003, "HSE06": 0.004, "PBEsol": 0.004}, "r2SCAN": {"without_the_guest": {"stacking": "cubic", "neighbours_ang": "4 Te at 2.648", "bader_charge_e": 0.61}, "neighbours_ang": "1 Te at 2.647, 3 Te at 2.652", "move_off_the_site_ang": 0.01, "bader_charge_e": 0.74, "gap_on_a_mesh_that_misses_the_band_edges_eV": 1.65}}, {"height_ang": -4.86, "segregation_energy_eV": {"r2SCAN": 0.001}, "r2SCAN": {"without_the_guest": {"stacking": "cubic", "neighbours_ang": "4 Te at 2.648", "bader_charge_e": 0.61}, "neighbours_ang": "1 Te at 2.648, 3 Te at 2.653", "move_off_the_site_ang": 0.01, "bader_charge_e": 0.73, "gap_on_a_mesh_that_misses_the_band_edges_eV": 1.69}}, {"height_ang": 5.74, "segregation_energy_eV": {"r2SCAN": 0.008}, "r2SCAN": {"without_the_guest": {"stacking": "cubic", "neighbours_ang": "4 Te at 2.648", "bader_charge_e": 0.61}, "neighbours_ang": "4 Te at 2.652", "move_off_the_site_ang": 0.01, "bader_charge_e": 0.73, "gap_on_a_mesh_that_misses_the_band_edges_eV": 1.69}}, {"height_ang": -8.39, "role": "the reference", "stands_at_eV": 0.0, "r2SCAN": {"without_the_guest": {"stacking": "cubic", "neighbours_ang": "4 Te at 2.648", "bader_charge_e": 0.61}, "neighbours_ang": "4 Te at 2.652", "move_off_the_site_ang": 0.01, "bader_charge_e": 0.73, "gap_on_a_mesh_that_misses_the_band_edges_eV": 1.69}}], "clean_fault_r2SCAN": {"energy_mJ_per_m2": 10.8, "expansion_along_the_normal_ang": 0.017, "volume_for_each_site_ang3": 28.6}, "perfect_crystal_r2SCAN": {"space_group": "F-43m (216)", "unstrained_cell_to_which_the_indices_refer": {"a_ang": 6.114, "b_ang": 6.114, "c_ang": 6.114, "alpha": 90.0, "beta": 90.0, "gamma": 90.0}, "bulk_modulus_at_fixed_shape_and_sites_GPa": 50, "unstrained_gap_eV": 1.8}, "structures_r2SCAN": {"about": "The atoms are those nearest the guest, in Å from it, with z along the fault's normal.", "cell_ang": [[12.97, -7.488, 0.0], [0.0, 14.977, 0.0], [0.0, 0.0, 35.335]], "at_a_height_of_-1.33_ang": ["Ga 0.000 0.000 0.000", "Te 2.164 1.250 -0.892", "Te -0.001 -2.499 -0.892", "Te -2.165 1.250 -0.891", "Te 0.000 0.001 2.658", "Zn 2.205 -3.751 0.025", "Zn 4.351 -0.034 0.025", "Zn 2.146 3.787 0.025", "Zn -2.206 -3.752 0.026", "Zn -4.353 -0.034 0.025", "Zn -2.147 3.787 0.025", "Zn -2.148 1.240 -3.589", "Zn 2.148 1.240 -3.590", "Zn 0.000 -2.480 -3.590", "Zn 2.204 1.273 3.551", "Zn 0.000 -2.544 3.550", "Zn -2.204 1.273 3.550"], "at_the_reference": ["Ga 0.000 0.000 0.000", "Te -0.001 0.000 2.649", "Te 2.164 1.250 -0.890", "Te 0.000 -2.499 -0.890", "Te -2.165 1.250 -0.889", "Zn 2.147 3.786 0.022", "Zn 4.351 -0.033 0.022", "Zn -2.206 -3.752 0.022", "Zn 2.205 -3.752 0.022", "Zn -4.352 -0.033 0.022", "Zn -2.147 3.787 0.022", "Zn 2.204 -1.273 3.537", "Zn -2.205 -1.273 3.537", "Zn -0.001 2.546 3.537", "Zn -2.147 1.240 -3.586", "Zn 2.148 1.240 -3.588", "Zn 0.000 -2.480 -3.588"]}, "run_times": ["r²SCAN relaxation of the perfect crystal, in the DFT code (2 atoms): 9 s on 8 vCPUs (AMD EPYC).", "r²SCAN relaxation of a fault, with single points of it and of the perfect crystal, in the DFT code, 2 runs (20 to 40 atoms): 104 to 826 s each on 16 vCPUs (Intel Xeon).", "a search of a guest's sites and forms on the learned potential PET-MAD (240 atoms): 80 s on 16 vCPUs (AMD EPYC).", "r²SCAN runs of the wide cell without a guest, in the DFT code, 2 runs (240 atoms): 51 to 395 s each on 16 vCPUs (AMD EPYC).", "r²SCAN relaxation and single point of a guest at one site, in the DFT code, 4 runs (240 atoms): 393 to 1,487 s each on 32 vCPUs (AMD EPYC, Intel Xeon).", "r²SCAN relaxation and single point of a guest at one site, in the DFT code (240 atoms): 2,067 s on 16 vCPUs (Intel Xeon).", "HSE06 single points on r²SCAN's structures, in the DFT code (240 atoms): 115 s on one H100.", "PBEsol search for the perfect crystal's volume, in the DFT code (2 atoms): 5 s on 8 vCPUs (AMD EPYC).", "PBEsol single points on r²SCAN's structures, in the DFT code, 3 runs (240 atoms): 399 to 470 s each on 16 vCPUs (AMD EPYC 9755, Intel Xeon 6975P-C)."]}